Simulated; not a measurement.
{"series": "Adsorption of pyridine on hydroxylated HfO₂, beyond DFT", "what_changes": "its form and face", "about": "These values are gathered from the members' own records, and the series may have further members that aren't given here. A pair of members is compared in the methods that have both. The methods disagree on it if two put it in opposite orders, each by more than any stated margin, and it's otherwise too close to tell if one is within that margin. Signs are counted likewise. A percentage is null where the mean size is within the margin. Agreement between methods doesn't show that they're right.", "quantities": [{"quantity": "adsorption energy, in eV", "methods_and_checks": ["Plane-wave PAW DFT, with one adsorbate in a periodic slab's cell. A learned potential proposed the poses, r²SCAN+rVV10 relaxed the best, and the other functionals took its lowest structure, which they relaxed again on metals and left as it was elsewhere, so another form may be lower in them. Each value is for the lowest structure found in which the adsorbate stays whole, counted from the clean slab and the free adsorbate, and is negative for binding. A member that reacted in every start, or in effect in its lowest structure, is missing. Reactions weren't searched for and no barrier was calculated, so a member with no remark on a lower product may be only metastable too. Members can also differ in their cell, as each one's coverage shows, and unlike surfaces in their slab's thickness and in how fully they're ended. The methods beyond DFT are single points on r²SCAN+rVV10's structures. The RPA takes the whole slab and PBEsol's orbitals, and rSE adds renormalised single excitations. A CCSD(T)-corrected value is RPA+rSE's on the slab, or failing that r²SCAN+rVV10's, plus CCSD(T)'s difference from it on a capped cluster."], "members": [{"member": "hydroxylated monoclinic HfO₂(-111), with 2.3 terminal OH and 2.3 bridging OH per nm²", "note": "0.8 per nm²; N bonded to the surface's Hf at 2.41 Å; in r²SCAN+rVV10 its class is unchecked against measurements; in RPA+rSE its class is unchecked against measurements", "RPA+rSE": -1.47, "RPA": -1.35, "r²SCAN+rVV10": -1.47, "rev-vdW-DF2": -1.29, "RPBE-D3": -1.24, "HSE06-D3": -1.5, "ωB97M-V": -1.5}, {"member": "hydroxylated monoclinic HfO₂(001), with 7.6 bridging OH per nm²", "note": "0.9 per nm²; N bonded to the surface's Hf at 2.42 Å; in r²SCAN+rVV10 its class is unchecked against measurements; in RPA+rSE its class is unchecked against measurements", "RPA+rSE": -1.13, "RPA": -0.96, "r²SCAN+rVV10": -1.13, "rev-vdW-DF2": -0.94, "RPBE-D3": -0.82, "HSE06-D3": -1.13, "ωB97M-V": -1.14}, {"member": "amorphous HfO₂ with 6.7 OH per nm²", "note": "0.8 per nm²; N bonded to the surface's Hf at 2.52 Å, reaching below the outermost atoms; in r²SCAN+rVV10 its class is unchecked against measurements; in RPA+rSE its class is unchecked against measurements", "RPA+rSE": -1.4, "RPA": -1.2, "r²SCAN+rVV10": -1.37, "rev-vdW-DF2": -1.19, "RPBE-D3": -1.26, "HSE06-D3": -1.48, "ωB97M-V": -1.47}], "agreement": {"margin": 0.05, "all methods": {"on_each_member's_sign": {"agree": 3, "disagree": 0}, "on_each_pair's_order": {"agree": 2, "disagree": 0, "too_close_to_tell": 1}}, "RPA against RPA+rSE": {"on_each_member's_sign": {"agree": 3, "disagree": 0}, "on_each_pair's_order": {"agree": 3, "disagree": 0}, "mean_difference": 0.163, "mean_absolute_difference_as_percent_of_the_mean_size": 12.2, "mean_absolute_difference_in_changes_between_members_as_percent_of_their_mean_size": 23.5}, "r²SCAN+rVV10 against RPA+rSE": {"on_each_member's_sign": {"agree": 3, "disagree": 0}, "on_each_pair's_order": {"agree": 3, "disagree": 0}, "mean_difference": 0.01, "mean_absolute_difference_as_percent_of_the_mean_size": 0.7, "mean_absolute_difference_in_changes_between_members_as_percent_of_their_mean_size": 8.8}, "rev-vdW-DF2 against RPA+rSE": {"on_each_member's_sign": {"agree": 3, "disagree": 0}, "on_each_pair's_order": {"agree": 3, "disagree": 0}, "mean_difference": 0.193, "mean_absolute_difference_as_percent_of_the_mean_size": 14.5, "mean_absolute_difference_in_changes_between_members_as_percent_of_their_mean_size": 8.8}, "RPBE-D3 against RPA+rSE": {"on_each_member's_sign": {"agree": 3, "disagree": 0}, "on_each_pair's_order": {"agree": 2, "disagree": 0, "too_close_to_tell": 1}, "mean_difference": 0.227, "mean_absolute_difference_as_percent_of_the_mean_size": 17.0, "mean_absolute_difference_in_changes_between_members_as_percent_of_their_mean_size": 50.0}, "HSE06-D3 against RPA+rSE": {"on_each_member's_sign": {"agree": 3, "disagree": 0}, "on_each_pair's_order": {"agree": 2, "disagree": 0, "too_close_to_tell": 1}, "mean_difference": -0.0367, "mean_absolute_difference_as_percent_of_the_mean_size": 2.8, "mean_absolute_difference_in_changes_between_members_as_percent_of_their_mean_size": 23.5}, "ωB97M-V against RPA+rSE": {"on_each_member's_sign": {"agree": 3, "disagree": 0}, "on_each_pair's_order": {"agree": 2, "disagree": 0, "too_close_to_tell": 1}, "mean_difference": -0.0367, "mean_absolute_difference_as_percent_of_the_mean_size": 2.8, "mean_absolute_difference_in_changes_between_members_as_percent_of_their_mean_size": 17.6}}}]}